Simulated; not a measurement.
{"formula": "MgHf2P3", "space_group": "P-3m1", "property": "orbital make-up of the electronic states", "method": {"name": "r²SCAN, with Löwdin's projections of the states", "program": "our DFT code", "known_error": "In our tests on 61 crystals, our DFT code and VASP agreed within 0.05 eV on a centre and 1 point on a share nine times in ten, but another choice of orbitals often changes a share by 10 to 60% of itself, and typically moves a centre by 0.1 eV, or by 0.3 for an early metal's d and 0.7 for a metal's p."}, "notes": ["Our DFT code projects the states on free atoms' orbitals, made orthogonal by Löwdin's method, and our own script averages over energy, so counts and shares are approximate.", "A shell's centre is the mean energy of the middle 80% of its filled states, over all its element's atoms, and its marks are the means around their 10% and 90% points. Its count includes its share of the bonds, so a formally empty shell has one too.", "Energies are from the Fermi level, and states are counted down to −17 eV. A shell may have gaps between its marks, so its centre is a mean and needn't be a level. Weight in a distant band can pull a mark far out, and the centre too.", "Densities of states are of both spins, and are converged to about 5%, except beside narrow peaks and in dips. Those at the Fermi level are averaged over about 0.1 eV, so beside a steep edge they take in its tail.", "The rest of the states lies in shells that aren't named, such as most elements' outer s, or in no orbital, as between the atoms. Most metals' empty p shells aren't projected on, so their neighbours' counts and shares take in part of that weight.", "These states are calculated without spin–orbit coupling, which would split Hf 5d."], "structure": {"cell": {"a": 3.704, "c": 9.274}, "sites": [["Mg", "1a", 0, 0, 0], ["Hf", "2d", "1/3", "2/3", 0.337], ["P", "1b", 0, 0, 0.5], ["P", "2d", "1/3", "2/3", 0.8265]], "relaxed_in": "r²SCAN", "starting_structure": "a guess, made by putting other elements into another crystal's structure, and relaxing or resizing it with learned potentials"}, "values": {"filled_shells": {"Hf 5d": {"electrons_per_atom": 3.0, "centre_eV": null, "lower_mark_eV": null, "upper_mark_eV": -1.0}, "P 3p": {"electrons_per_atom": 4.1, "centre_eV": -3.52, "lower_mark_eV": -5.6, "upper_mark_eV": -1.6}}, "states_at_the_fermi_level_per_eV_per_atom": 0.2, "mean_states_per_eV_per_atom_in_ranges_from_the_fermi_level": {"−1.5 to 0 eV": 0.2, "−0.3 to 0 eV": 0.19, "0 to 0.3 eV": 0.26, "0 to 1.5 eV": 0.31}, "shares_at_the_fermi_level_percent": {"Hf 5d": 65, "P 3p": 24, "the rest": 11}, "states_at_the_fermi_level_per_eV_per_atom_of_its_element": {"Hf 5d": 0.39, "P 3p": 0.098}}, "ground_state": {"method": "r²SCAN", "program": "our DFT code", "energy_above_hull_meV_per_atom": 4, "magnetic_order": "none"}, "notes_on_the_results": {"notes": ["Part of Hf 5d lies far down, among the s bands, which pull its lower mark down to −9.7 eV, and can pull its centre too, which comes out at −3.97 eV, so neither is given as a value.", "Within 1.5 eV of the Fermi level the density of states, per eV and atom and averaged over about 0.1 eV, is highest (0.53) at the upper end of that range. Within 1.5 eV of the Fermi level it is lowest (0.17) at +0.60 eV."]}, "run_times": {"this_property": ["Our DFT code, r²SCAN single point with density of states (6 atoms, 484 k-points, 2,800-point k-mesh for the density of states): 42 s on 4 vCPUs (AMD EPYC)."]}}